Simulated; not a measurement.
{"formula": "FrCuInF6", "space_group": "Imma", "property": "magnetic ground state among collinear orders", "method": {"name": "r²SCAN", "program": "dft", "known_error": "On insulators without a U in our tests, it told rightly whether a magnet has a net moment or is an antiferromagnet in 124 of 135, missed measured ordered moments by 0.4 μB on average, and gave an order to 9 of 22 that really have none."}, "notes": ["The moments are spins alone, and a site's is that within a sphere whose radius is about 0.4 of its atom's shortest bond.", "The values with spin–orbit coupling rest on a further run, with no atom moved and the spins started along c. All the others leave it out.", "Nearly all the compounds of Fr from which the hull is built are copies of like elements' compounds, so a missing competing phase is likelier than usual."], "caution": "Some of these results are doubtful; see the notes after them.", "structure": {"cell": {"a": 7.237, "b": 7.848, "c": 10.929}, "sites": [["Fr", "4e", 0, 0.25, 0.6004], ["Cu", "4c", 0.25, 0.25, 0.25], ["In", "4a", 0, 0, 0], ["F", "4e", 0, 0.25, 0.2962], ["F", "4e", 0, 0.25, 0.9252], ["F", "16j", 0.2092, 0.0606, 0.1198]], "relaxed_in": "r²SCAN", "starting_structure": "a guess, made by putting other elements into another crystal's structure, with its cell estimated from like compounds, by learned potentials and a fit to DFT's volumes"}, "values": {"magnetic_order": "antiferromagnetic", "kind_of_order_is_decided_in_this_method": true, "net_moment_μB_per_formula_unit": 0.0, "site_moments_μB": {"Cu": [0.76, -0.76]}, "with_spin_orbit": {"sizes_of_spin_moments_μB": {"Cu": 0.76}}, "without_it_on_the_same_k_points": {"sizes_of_spin_moments_μB": {"Cu": 0.76}}, "list_of_orders": [{"order": "spins opposed in all of the Cu–Cu pairs at 3.61 Å and none at 6.74 Å", "energy_meV_per_magnetic_atom": -43}, {"order": "spins opposed in all of the Cu–Cu pairs at 3.61 Å and half at 6.74 Å", "energy_meV_per_magnetic_atom": -43}, {"order": "the ground state's order (spins opposed in all of the Cu–Cu pairs at 3.61 Å and all at 6.74 Å)", "energy_meV_per_magnetic_atom": -43}, {"order": "spins opposed in half of the Cu–Cu pairs at 3.61 Å and none at 6.74 Å", "energy_meV_per_magnetic_atom": -22}, {"order": "parallel spins", "energy_meV_per_magnetic_atom": 0}]}, "ground_state": {"method": "r²SCAN", "program": "dft", "energy_above_hull_meV_per_atom": 0}, "notes_on_the_results": {"notes": ["By their coarse meshes of k-points, the list's energies can be several meV off.", "Spins are opposed in all of the Cu–Cu pairs at 3.62 Å. The spins form alternating (101) layers, 3.0 Å apart. The pairs that F bridges at over 140° are Cu–F–Cu at 3.62 Å (149°), all opposed.", "This is the lowest state found from nine collinear starts. The list's distances and energies, per Cu, are from rougher runs with fewer k-points, on the structure relaxed from parallel spins. With the two compared states relaxed and with the full k-points, this state lies 46 meV per Cu below parallel spins. The order that is lowest in the list has no final run to set against this one, so the pattern of the opposed spins is in doubt. The list leaves out further states, from −22 up.", "Without a U, the gap in r²SCAN of a compound with moments on an open d shell can be several times too narrow."]}}